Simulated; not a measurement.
{"formula": "RaSrMgWO6", "space_group": "F-43m", "property": "effective masses", "method": {"name": "r²SCAN without spin–orbit coupling or phonons, as the bare bands' conductivity masses, averaged over each edge's carriers at 300 K", "program": "The DFT code and BoltzTraP2 26.3.1", "known_error": "In our tests against HSE06 with spin–orbit coupling, r²SCAN's mean masses were 8% off for the electrons of 12 semiconductors and 13% off for the holes of nine, which were mostly too light."}, "notes": ["The distance to the next band is the least at one k-point, among the states within 0.1 eV of the edge.", "The remaining notes are on the crystal's structure and ground state.", "Nearly all the compounds of Ra from which the hull is built are copies of like elements' compounds, so a missing competing phase is likelier than usual.", "In a wide-gap oxide of Ti, V, Nb, Ta, Mo or W, the gap in r²SCAN is typically 0 to 15% below the measured edge of absorption, by our tests."], "structure": {"cell": {"a": 8.089}, "sites": [["Ra", "4a", 0, 0, 0], ["Sr", "4b", 0.5, 0.5, 0.5], ["Mg", "4c", 0.25, 0.25, 0.25], ["W", "4d", 0.75, 0.75, 0.75], ["O", "24g", 0.5115, 0.25, 0.25]], "relaxed_in": "r²SCAN", "starting_structure": "a guess, made by putting other elements into another crystal's structure, with its cell estimated from like compounds, by learned potentials and a fit to DFT's volumes"}, "values": {"electron_mass_mₑ": 1.2, "electron_density_of_states_mass_mₑ": 3.1, "effective_density_of_conduction_states_at_300_K_per_cm3": 1.3e+20, "conduction_bottom_at": "X", "distance_to_the_next_conduction_band_eV": 0.7, "hole_mass_mₑ": 2.3, "hole_density_of_states_mass_mₑ": 7.7, "effective_density_of_valence_states_at_300_K_per_cm3": 5.4e+20, "valence_top_at": "Γ", "distance_to_the_next_valence_band_eV": 0.0}, "ground_state": {"method": "r²SCAN", "program": "dft", "energy_above_hull_meV_per_atom": 23, "magnetic_order": "none"}, "notes_on_the_results": {"notes": ["Three bands meet at the valence top, to within 5 meV."]}, "run_times": {"this_property": ["r²SCAN single point with band energies, 3 runs (10 atoms, 4×4×4 k-mesh): from 11 s (bands at 20 k-points) to 46 s (bands at 139 k-points) on 4 vCPUs (Intel Xeon), summing to 94 s.", "r²SCAN single point with band energies, 2 runs (10 atoms, 4×4×4 k-mesh, bands at 320 k-points): 28 to 32 s each on 16 vCPUs (Intel Xeon).", "BoltzTraP2, band interpolation and Boltzmann transport (10 atoms, 9 bands, 243 irreducible k-points): 8 s on 4 vCPUs (Intel Xeon).", "Together these used 23 vCPU-minutes."]}}